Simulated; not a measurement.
{"property": "cleavage with guests", "host": "CoSi2", "host_structure": "fluorite-type", "plane": "(1 1 1)", "guest": "O between sites", "coverage": "2.05 per nm², which is 1 in 4 of the plane's own cells", "series": ["The cleavage of fluorite-type CoSi2 on (1 1 1), with guests between sites, 1 in 4 cells", "The cleavage of fluorite-type CoSi2 on (1 1 1), with O between sites"], "definition": "The guests lie in an ordered sheet at the cut. The work of separation is the energy to part the crystal at a cut, per unit area, and so is the sum of the two new faces' energies. The rigid one moves the two sides apart with no atom relaxed, and the traction is its slope with the opening. The relaxed work's change for each guest is the guest's energy on the new face less that in the crystal, which is the segregation energy in Rice and Wang's theory of embrittlement. A negative one weakens the crystal. The number of guests is fixed, as in a fast fracture, and every cell is neutral. The relaxed work takes them from their lowest form in the crystal to their lowest on a face, and the rigid one parts the crystal as it has relaxed around them. The rigid values are those of one cut. The cut one layer further along, or one that leaves the guests on the other half, can be weaker. Other defects of the same atoms in the crystal, such as a guest on a host atom's site, with that atom pushed out, weren't searched, and may be lower. The z axis is the plane's normal, so a slab's upper face is (1 1 1).", "method": "r²SCAN in VASP 6.6.1 (a patched build), on 48 sites that are 12.3 Å thick, in a cell of 7.51 × 7.51 Å at 60°, with about 12.5 Å of vacuum once they're apart. The learned potential PET-MAD ranked the plane's cuts, of which r²SCAN's lowest was taken, and searched the clean faces for a reconstruction in this cell. It then relaxed the guest from a grid over the faces and from just under them, and from the crystal's empty spheres near the cut, in 138 relaxations. r²SCAN relaxed the lowest forms, and every value and structure here is DFT's. In the crystal the plane's lattice and the cell's lean were held, and its height relaxed on the coarser mesh, so the traction at no opening isn't quite zero. The guest was given no moment of its own in its relaxations. In the guest's relaxations, the host's own atoms were given moments only on a face whose clean form has some. Proposed forms in which a layer peels off were left out, since in a metastable crystal they begin another phase. So were clean faces on which the search's heat or hard shakes had put an atom on another element's site, or sunk one metal below another, which takes diffusion. The slab's middle, with 16 of its atoms, was held as in the crystal. The rest was relaxed on 12 k-points, and the energy is on 36 k-points, with Methfessel–Paxton smearing of 0.2 eV and, where its faces differ, a dipole correction. A relaxation had that only if the slab has a gap and its two vacuum levels differ by over 1 eV. The closed cell has the same points in the plane, and its cut was opened by lengthening its third vector, with fewer points along that as it opens, which can move the curve's tail by up to 3% of the work. All values are from plane waves to 600 eV and the PAW datasets Co_sv_GW, Si and O_GW_new. Stresses were corrected for the basis's Pulay stress. Moments, parallel on each face, were tried on any d elements among the atoms that lose bonds. A magnetic state is given if it's over 4 meV lower, so where moments are just setting in, a traction can be too high by a few per cent of the peak. PBEsol, RPBE and r²SCAN+rVV10 repeated the key energies, and the traction at r²SCAN's peak, as single points on its structures, strained to their own lattices, but for r²SCAN+rVV10, which is on r²SCAN's. The other functionals had the starting moments of r²SCAN's magnetic states, and tried no others. Bader's charges are from critic2. Neighbours are listed out to 2.81 Å, or to 1.22 times the nearest one's distance if that is more, and gaps are those on the k-mesh. There is no spin–orbit coupling, zero-point motion or temperature.", "known_errors": "Values of this sort haven't been checked against measurements. In a few tests, a finer k-mesh, a thicker slab or single points in a second code, our DFT code, moved a guest's change in the relaxed work by about 0.01 eV, or under 1% of its cell's work. A harder search of 9 random cases moved none by over 0.01 eV. Those forms are included, but a face, or a guest on a site, may have a lower one too. The changes in the rigid work and the traction depend far more on the guest's form, and on how it lies to the cut: with N in AlN, two equally low forms give the first as 0.0 and −1.0 eV. ", "change_in_the_relaxed_work_eV_per_guest": {"r2SCAN": -1.42, "PBEsol": -1.44, "RPBE": -1.54, "r2SCAN+rVV10": -1.39}, "agreement_on_that_change": "The methods agree on the sign. They span 0.15 eV, or 10% of their mean size.", "change_in_the_relaxed_work_percent": {"r2SCAN": -13.9, "PBEsol": -13.8, "RPBE": -18.7, "r2SCAN+rVV10": -11.8}, "change_in_the_rigid_work_eV_per_guest": {"r2SCAN": -0.6, "PBEsol": -0.68, "RPBE": -0.8, "r2SCAN+rVV10": -0.56}, "change_in_the_peak_traction_percent": {"r2SCAN": -3.5, "PBEsol": -2.8, "RPBE": -4.3, "r2SCAN+rVV10": -3.6}, "agreement_on_the_traction's_change": "The methods agree on the sign. They span 1.5 percentage points, or 42% of their mean size.", "relaxed_work_of_separation_J_per_m2": {"with_guests": {"r2SCAN": 2.89, "PBEsol": 2.95, "RPBE": 2.13, "r2SCAN+rVV10": 3.39}, "clean": {"r2SCAN": 3.36, "PBEsol": 3.42, "RPBE": 2.63, "r2SCAN+rVV10": 3.84}}, "peak_traction_GPa": {"with_guests": {"r2SCAN": 29.7, "PBEsol": 28.3, "RPBE": 24.1, "r2SCAN+rVV10": 30.7}, "clean": {"r2SCAN": 30.7, "PBEsol": 29.2, "RPBE": 25.2, "r2SCAN+rVV10": 31.8}}, "cut": {"bonds_broken_in_the_cell": "8 Co–Si of 2.30 Å, 12 Si–Si of 2.66 Å", "outermost_atoms": "4 Si on both faces", "gap_between_its_atomic_planes_ang": 1.53}, "perfect_crystal_r2SCAN": {"space_group": "Fm-3m (225)", "conventional_cell_to_which_the_indices_refer": {"a_ang": 5.313}, "atoms": [{"element": "Si", "neighbours_ang": "4 Co at 2.300, 6 Si at 2.656", "bader_charge_e": 0.61}, {"element": "Co", "neighbours_ang": "8 Si at 2.300", "bader_charge_e": -1.22}]}, "guest_in_the_crystal_r2SCAN": {"distance_from_the_cut's_middle_ang": 0.0, "neighbours_ang": "2 Si at 1.656, 2 Co at 1.983", "bader_charge_e": -1.64, "expansion_along_the_normal_ang": 0.13, "starts_on_the_coarser_mesh": [{"start": "one of the search's", "energy_eV": 0.1, "distance_from_the_cut's_middle_ang": 1.6, "neighbours_ang": "2 Si at 1.676, 1 Co at 1.855, 2 Si at 2.772, 1 Co at 2.800"}, {"start": "one of the search's", "ended": "as the one given"}, {"start": "one of the search's", "energy_eV": 0.04, "distance_from_the_cut's_middle_ang": 1.54, "neighbours_ang": "2 Si at 1.656, 2 Co at 1.959"}, {"start": "a shake of the best", "energy_eV": 0.0}], "structure": {"cell_ang": [[7.513, 0.0, 0.0], [3.757, 6.507, 0.0], [-3.757, -2.169, 12.396]], "atoms_ang": ["Si -0.024 0.012 0.770", "Co 1.888 1.059 1.541", "Si -1.878 -1.102 2.363", "Si 1.891 1.060 3.890", "Co 3.753 2.153 4.663", "Si -0.008 -0.013 5.426", "Si 3.746 2.157 6.966", "Co 5.615 3.248 7.732", "Si 1.872 1.071 8.496", "Si 5.548 3.285 10.004", "Co 7.496 4.337 10.824", "Si 3.776 2.156 11.621", "Si 1.842 3.239 0.770", "Co 3.719 4.342 1.638", "Si 0.067 2.111 2.387", "Si 3.745 4.327 3.897", "Co 5.632 5.408 4.664", "Si 1.871 3.241 5.426", "Si 5.626 5.411 6.966", "Co 7.501 6.497 7.728", "Si 3.727 4.338 8.501", "Si 7.495 6.499 10.029", "Co 9.370 7.578 10.824", "Si 5.638 5.386 11.621", "Si 3.761 -0.022 0.766", "Co 5.630 1.061 1.567", "Si 1.893 -1.079 2.383", "Si 5.633 1.061 3.893", "Co 7.515 2.151 4.659", "Si 3.751 -0.014 5.428", "Si 7.500 2.159 6.971", "Co 9.378 3.245 7.729", "Si 5.613 1.073 8.498", "Si 9.386 3.271 10.009", "Co 11.239 4.336 10.850", "Si 7.331 2.256 11.345", "Si 5.802 3.139 1.036", "Co 7.517 4.325 1.568", "Si 3.743 2.127 2.382", "Si 7.519 4.325 3.893", "Co 9.386 5.409 4.665", "Si 5.630 3.239 5.420", "Si 9.380 5.412 6.965", "Co 11.256 6.497 7.729", "Si 7.497 4.338 8.498", "Si 11.238 6.475 10.010", "Co 13.168 7.563 10.757", "Si 9.368 5.417 11.625", "O 12.201 3.792 -0.001"]}}, "guest_on_a_face_r2SCAN": {"face": "upper", "height_over_the_host's_outermost_atom_ang": 1.0, "neighbours_ang": "1 Si at 1.607, 1 Co at 1.945", "bader_charge_e": -1.36, "work_function_eV": {"upper_face": 5.6, "lower_face": 5.2}, "starts_on_the_coarser_mesh": [{"start": "one of the search's", "ended": "as the one given"}, {"start": "a shake of the best", "energy_eV": 0.0}], "structure": {"cell_ang": [[7.513, 0.0, 0.0], [3.757, 6.507, 0.0], [0.0, 0.0, 23.2]], "atoms_ang": ["Si 0.000 0.001 6.383", "Co 1.878 1.085 7.026", "Si -1.878 -1.083 7.783", "Si 1.879 1.086 9.323", "Co 3.757 2.169 10.084", "Si 0.000 0.000 10.851", "Si 3.757 2.169 12.385", "Co 5.635 3.253 13.151", "Si 1.875 1.081 13.882", "Si 5.618 3.240 15.442", "Co 7.514 4.309 16.177", "Si 3.757 2.028 17.000", "Si 1.881 3.255 6.383", "Co 3.757 4.341 7.032", "Si 0.000 2.170 7.786", "Si 3.757 4.336 9.326", "Co 5.635 5.422 10.084", "Si 1.879 3.253 10.851", "Si 5.635 5.422 12.385", "Co 7.514 6.507 13.151", "Si 3.757 4.345 13.962", "Si 7.514 6.492 15.404", "Co 9.378 7.590 16.169", "Si 5.711 5.473 16.826", "Si 3.757 0.002 6.375", "Co 5.636 1.085 7.026", "Si 1.879 -1.083 7.783", "Si 5.636 1.086 9.323", "Co 7.514 2.169 10.084", "Si 3.757 0.000 10.851", "Si 7.514 2.169 12.385", "Co 9.392 3.253 13.151", "Si 5.639 1.081 13.882", "Si 9.410 3.240 15.442", "Co 11.270 4.352 16.369", "Si 7.514 2.145 16.776", "Si 5.633 3.255 6.383", "Co 7.514 4.338 7.034", "Si 3.757 2.170 7.790", "Si 7.514 4.336 9.329", "Co 9.392 5.422 10.084", "Si 5.635 3.253 10.851", "Si 9.392 5.422 12.385", "Co 11.270 6.507 13.151", "Si 7.514 4.327 13.889", "Si 11.270 6.466 15.455", "Co 13.163 7.590 16.169", "Si 9.317 5.473 16.826", "O 3.757 3.288 17.998"]}}, "clean_slab_r2SCAN": {"work_function_eV": 5.18, "largest_move_from_the_crystal's_sites_ang": 0.13}, "rigid_opening_with_guests_r2SCAN": {"columns": ["opening_ang", "energy_J_per_m2", "traction_GPa"], "rows": ["0 | 0.0 | 0.02", "0.25 | 0.394 | 26.2", "0.45 | 0.966 | 29.7", "0.65 | 1.53 | 26.4", "0.9 | 2.104 | 19.5", "1.4 | 2.754 | 8.09", "2.2 | 3.106 | 2.39", "apart | 3.287 | –"]}, "rigid_opening_clean_r2SCAN": {"columns": ["opening_ang", "energy_J_per_m2", "traction_GPa"], "rows": ["0 | 0.0 | 0.26", "0.25 | 0.413 | 27.4", "0.45 | 1.008 | 30.7", "0.65 | 1.592 | 27.8", "0.9 | 2.206 | 21.7", "1.4 | 2.965 | 8.74", "2.2 | 3.303 | 2.13", "apart | 3.483 | –"]}, "run_times": ["r²SCAN relaxation of the crystal, in VASP (3 atoms): 308 s on 16 vCPUs (AMD EPYC).", "a search of cuts and their faces on the learned potential PET-MAD (12 atoms): 137 s on 16 vCPUs (AMD EPYC).", "r²SCAN relaxation of a slab, in VASP (12 atoms): 351 s on 16 vCPUs (AMD EPYC).", "r²SCAN trial of moments, in VASP (12 atoms): 298 s on 16 vCPUs (AMD EPYC).", "r²SCAN relaxation of a slab, from a shake, in VASP (12 atoms): 1,042 s on 16 vCPUs (AMD EPYC).", "a search of faces in a wider cell on the learned potential PET-MAD (48 atoms): 254 s on 16 vCPUs (Intel Xeon).", "r²SCAN relaxation of a slab, in VASP, 2 runs (48 to 49 atoms): 538 to 4,078 s each on 32 vCPUs (AMD EPYC, Intel Xeon).", "r²SCAN trial of moments, in VASP (48 atoms): 1,519 s on 32 vCPUs (AMD EPYC).", "r²SCAN relaxation of a slab, from a shake, in VASP, 2 runs (48 to 49 atoms): 2,928 to 4,459 s each on 32 vCPUs (AMD EPYC).", "a search of a guest's sites on the learned potential PET-MAD (48 atoms): 67 s on 16 vCPUs (AMD EPYC).", "r²SCAN single point of the closed cell, in VASP, 3 runs (48 to 49 atoms): 535 to 3,585 s each on 32 vCPUs (AMD EPYC, Intel Xeon).", "r²SCAN single point of a slab, in VASP, 4 runs (48 to 49 atoms): 1,134 to 11,238 s each on 32 vCPUs (AMD EPYC, Intel Xeon).", "r²SCAN single point of a partly opened cut, in VASP, 12 runs (48 to 49 atoms): 600 to 4,253 s each on 32 vCPUs (AMD EPYC, Intel Xeon).", "PBEsol relaxation of the crystal, in VASP (3 atoms): 21 s on 16 vCPUs (AMD EPYC).", "PBEsol single point of the closed cell, in VASP, 2 runs (48 to 49 atoms): 426 to 2,494 s each on 32 vCPUs (AMD EPYC).", "PBEsol single point of a slab, in VASP, 4 runs (48 to 49 atoms): 687 to 1,595 s each on 32 vCPUs (AMD EPYC, Intel Xeon).", "PBEsol single point of a partly opened cut, in VASP, 2 runs (48 to 49 atoms): 433 to 2,712 s each on 32 vCPUs (AMD EPYC, Intel Xeon).", "RPBE relaxation of the crystal, in VASP (3 atoms): 29 s on 16 vCPUs (AMD EPYC).", "RPBE single point of the closed cell, in VASP, 2 runs (48 to 49 atoms): 679 to 1,677 s each on 32 vCPUs (AMD EPYC, Intel Xeon).", "RPBE single point of a slab, in VASP, 4 runs (48 to 49 atoms): 578 to 1,708 s each on 32 vCPUs (AMD EPYC).", "RPBE single point of a partly opened cut, in VASP, 2 runs (48 to 49 atoms): 501 to 2,046 s each on 32 vCPUs (AMD EPYC, Intel Xeon).", "r²SCAN+rVV10 single point of the closed cell, in VASP, 2 runs (48 to 49 atoms): 1,139 to 2,810 s each on 32 vCPUs (AMD EPYC).", "r²SCAN+rVV10 single point of a slab, in VASP, 4 runs (48 to 49 atoms): 1,374 to 4,323 s each on 32 vCPUs (AMD EPYC, Intel Xeon).", "r²SCAN+rVV10 single point of a partly opened cut, in VASP, 2 runs (48 to 49 atoms): 1,111 to 3,479 s each on 32 vCPUs (AMD EPYC, Intel Xeon).", "a search of a guest's sites under the faces on the learned potential PET-MAD, 2 runs (48 atoms): 9 to 45 s each on 16 vCPUs (AMD EPYC).", "a search of a guest's sites in the crystal on the learned potential PET-MAD (48 atoms): 179 s on 16 vCPUs (Intel Xeon).", "r²SCAN relaxation of the crystal with its guest, in VASP, 3 runs (49 atoms): 1,408 to 3,140 s each on 32 vCPUs (AMD EPYC, Intel Xeon).", "r²SCAN relaxation of the crystal with its guest, from a shake, in VASP (49 atoms): 3,918 s on 32 vCPUs (AMD EPYC)."]}